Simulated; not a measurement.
{"formula": "La6CoBr10", "space_group": "P-1", "property": "magnetic ground state among collinear orders", "method": {"name": "r²SCAN+rVV10", "program": "dft", "known_error": "On insulators without a U in our tests, it told rightly whether a magnet has a net moment or is an antiferromagnet in 124 of 135, missed measured ordered moments by 0.4 μB on average, and gave an order to 9 of 22 that really have none. Its competing phases and elements may have used any of our builds. Put on one zero, their energies agreed within 0.13 meV per atom in nine of ten, but about one magnetic run in fifty ended in another state."}, "notes": ["The moments are spins alone, and a site's is that within a sphere whose radius is about 0.4 of its atom's shortest bond.", "A label such as La1 counts that element's sites, in the structure's order.", "Without a U, the gap in r²SCAN+rVV10 of a compound with moments on an open d shell can be several times too narrow."], "caution": "Some of these results are doubtful; see the notes after them.", "values": {"magnetic_order": "antiferromagnetic", "kind_of_order_is_decided_in_this_method": false, "net_moment_μB_per_formula_unit": 0.0, "site_moments_μB": {"La1": [0.08, -0.08], "La2": [0.06, -0.06], "La3": [0.09, -0.09], "Co": [0.58, -0.58]}, "list_of_orders": [{"order": "the ground state's order (spins opposed in none of the Co–Co pairs at 7.83 Å, all at 9.05 Å and all at 9.40 Å)", "energy_meV_per_magnetic_atom": -0.6}, {"order": "spins opposed in all of the Co–Co pairs at 7.83 Å, all at 9.05 Å and none at 9.40 Å", "energy_meV_per_magnetic_atom": -0.5}, {"order": "spins opposed in all of the Co–Co pairs at 7.83 Å, none at 9.05 Å and all at 9.40 Å", "energy_meV_per_magnetic_atom": -0.5}, {"order": "spins opposed in all of the Co–Co pairs at 7.83 Å, all at 9.05 Å and all at 9.40 Å", "energy_meV_per_magnetic_atom": -0.2}, {"order": "parallel spins on Co", "energy_meV_per_magnetic_atom": 0}]}, "structure": {"cell": {"a": 7.826, "b": 9.055, "c": 9.848, "alpha": 118.83, "beta": 106.77, "gamma": 98.65}, "sites": [["La", "2i", -0.0032, 0.8441, 0.6545], ["La", "2i", 0.1153, 0.7681, 0.0349], ["La", "2i", 0.3929, 0.2506, 0.1769], ["Co", "1a", 0, 0, 0], ["Br", "2i", 0.128, 0.8703, 0.3828], ["Br", "2i", 0.1632, 0.5759, 0.7019], ["Br", "2i", 0.2669, 0.4646, 0.039], ["Br", "2i", 0.4367, 0.3115, 0.5152], ["Br", "2i", 0.4446, 0.0525, 0.8324]], "relaxed_in": "r²SCAN+rVV10", "starting_structure": "a guess, made by putting other elements into another crystal's structure, and relaxing or resizing it with learned potentials"}, "ground_state": {"method": "r²SCAN+rVV10", "program": "dft", "energy_above_hull_meV_per_atom": 12}, "notes_on_the_results": {"notes": ["By their coarse meshes of k-points, the list's energies can be several meV off.", "The crystal's relaxation moved far from the starting structure.", "The magnetic order is undecided, since the lowest states are too close to rank with confidence. One of them has a net moment of 1.0 μB per formula unit, and the values are for another. Spins are parallel out to 7.83 Å, and opposed in all of the Co–Co pairs at 9.05 Å and in all at 9.40 Å. The spins form alternating (010) layers, 7.4 Å apart. The spins lie 7.8 Å or more apart and hardly couple, so they would be paramagnetic at all but the lowest temperatures.", "This is the lowest state found from 17 collinear starts. The list's distances and energies, per Co, are from rougher runs with fewer k-points, on the structure relaxed from parallel spins. With the full k-points, and relaxed only where that promised a gain, this state lies 0.7 meV per Co below the state whose large Co spins are parallel. Relaxing this order promised next to no gain, so its structure is the one to which the parallel start relaxed. The gap depends on the order: in r²SCAN+rVV10 and on the same k-points, another state, with a net moment of 1.0 μB per formula unit, has a gap that is 0.08 eV narrower. The list leaves out further states, from −0.2 up."]}}